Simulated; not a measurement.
{"series": "Adsorption of EtOH on hydroxylated (0001) faces of semiconductors", "what_changes": "the compound", "about": "These values are gathered from the members' own records, and the series may have further members that aren't given here. A pair of members is compared in the methods that have both. The methods disagree on it if two put it in opposite orders, each by more than any stated margin, and it's otherwise too close to tell if one is within that margin. Signs are counted likewise. A percentage is null where the mean size is within the margin. Agreement between methods doesn't show that they're right.", "quantities": [{"quantity": "adsorption energy, in eV", "methods_and_checks": ["Plane-wave PAW DFT, with one adsorbate in a periodic slab's cell. A learned potential proposed the poses, r²SCAN+rVV10 relaxed the best, and the other functionals took its lowest structure, which they relaxed again on metals and left as it was elsewhere, so another form may be lower in them. Each value is for the lowest structure found in which the adsorbate stays whole, counted from the clean slab and the free adsorbate, and is negative for binding. A member that reacted in every start, or in effect in its lowest structure, is missing. Reactions weren't searched for and no barrier was calculated, so a member with no remark on a lower product may be only metastable too. Members can also differ in their cell, as each one's coverage shows, and unlike surfaces in their slab's thickness and in how fully they're ended."], "members": [{"member": "4H-SiC(0001), with one OH on each top Si atom", "note": "1.0 per nm²; hydrogen-bonded; its class is unchecked against measurements", "r²SCAN+rVV10": -0.57, "rev-vdW-DF2": -0.53, "RPBE-D3": -0.43, "HSE06-D3": -0.54, "ωB97M-V": -0.51}, {"member": "AlN(0001), with OH on three in four of the top Al atoms and H₂O on the rest", "note": "1.0 per nm²; hydrogen-bonded; counted from a metastable form of the clean slab; its class is unchecked against measurements", "r²SCAN+rVV10": -0.82, "rev-vdW-DF2": -0.77, "RPBE-D3": -0.63, "HSE06-D3": -0.8, "ωB97M-V": -0.72}, {"member": "GaN(0001), with OH on three in four of the top Ga atoms and H₂O on the rest", "note": "1.0 per nm²; hydrogen-bonded; counted from a metastable form of the clean slab; its class is unchecked against measurements", "r²SCAN+rVV10": -0.79, "rev-vdW-DF2": -0.73, "RPBE-D3": -0.65, "HSE06-D3": -0.77, "ωB97M-V": -0.69}, {"member": "hydroxylated wurtzite ZnO(0001), with 5.6 bridging OH per nm²", "note": "0.9 per nm²; O bonded to the surface's Zn at 2.04 Å, hydrogen-bonded, with 4 Zn–O bonds of the slab opened; the search also met a lower product of a reaction, at -1.39 eV in r²SCAN+rVV10; its class is unchecked against measurements", "r²SCAN+rVV10": -1.24, "rev-vdW-DF2": -1.13, "RPBE-D3": -1.36, "HSE06-D3": -1.25, "ωB97M-V": -1.11}], "agreement": {"margin": 0.05, "all methods": {"on_each_member's_sign": {"agree": 4, "disagree": 0}, "on_each_pair's_order": {"agree": 5, "disagree": 0, "too_close_to_tell": 1}}, "rev-vdW-DF2 against r²SCAN+rVV10": {"on_each_member's_sign": {"agree": 4, "disagree": 0}, "on_each_pair's_order": {"agree": 5, "disagree": 0, "too_close_to_tell": 1}, "mean_difference": 0.065, "mean_absolute_difference_as_percent_of_the_mean_size": 7.6, "mean_absolute_difference_in_changes_between_members_as_percent_of_their_mean_size": 10.8}, "RPBE-D3 against r²SCAN+rVV10": {"on_each_member's_sign": {"agree": 4, "disagree": 0}, "on_each_pair's_order": {"agree": 5, "disagree": 0, "too_close_to_tell": 1}, "mean_difference": 0.0875, "mean_absolute_difference_as_percent_of_the_mean_size": 17.3, "mean_absolute_difference_in_changes_between_members_as_percent_of_their_mean_size": 45.6}, "HSE06-D3 against r²SCAN+rVV10": {"on_each_member's_sign": {"agree": 4, "disagree": 0}, "on_each_pair's_order": {"agree": 5, "disagree": 0, "too_close_to_tell": 1}, "mean_difference": 0.015, "mean_absolute_difference_as_percent_of_the_mean_size": 2.3, "mean_absolute_difference_in_changes_between_members_as_percent_of_their_mean_size": 5.9}, "ωB97M-V against r²SCAN+rVV10": {"on_each_member's_sign": {"agree": 4, "disagree": 0}, "on_each_pair's_order": {"agree": 5, "disagree": 0, "too_close_to_tell": 1}, "mean_difference": 0.0975, "mean_absolute_difference_as_percent_of_the_mean_size": 11.4, "mean_absolute_difference_in_changes_between_members_as_percent_of_their_mean_size": 10.3}}}]}